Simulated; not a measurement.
{"reaction": "Ir(MeCp)(chd) + CH3 → Ir(cyclo[CH2CHCHCHCHCH])(MeCp) + CH4", "what": "Abstraction in the gas: CH3 takes H from C.", "abbreviations": {"MeCp": "methylcyclopentadienyl, C6H7", "chd": "1,3-cyclohexadiene, C6H8"}, "about": "One reaction of two uncharged molecules in the gas. The first is a precursor for atomic layer or chemical vapour deposition, a fragment of one or the product of its earlier exchanges, and the other a co-reactant, etchant, by-product or radical that it may meet. Such reactions run where doses overlap, and are only analogues of those on a surface. The reaction was listed by rule, so the same pair may react faster in another way, and its molecules may never have been made. Each is taken as a monomer, though some, such as BH3 and many of Al's, dimerise. Formulas show which atoms are joined, and no multiple bonds.", "method": {"program": "PySCF 2.15.1, in Gaussian basis sets with density fitting. Elements beyond Kr have scalar-relativistic core potentials, and lighter ones no relativity.", "search": "The learned potential OrbMol-v2 searched each molecule's shapes, conformers and spins. It sought the path from random guesses with the bonds half made, and by drawing the free molecules together, and followed each saddle down on both sides. Isomers of one complex are taken to interconvert freely.", "structures": "The lowest few forms of each molecule and the lowest path's saddles were relaxed in ωB97X-D3(BJ), in def2-TZVP with def2-SVP on C and H. So were that path's intermediates, and the reactants' complex and the deepest one where the potential binds them by over 34 kJ/mol, in one whole spin. That functional also gave the harmonic vibrations (by finite differences), the dipoles, the Mayer bond orders and the Hirshfeld charges, whose free atoms are spherical, spin-restricted Hartree–Fock ones.", "energies": "Single points on those structures in def2-TZVPD, with no counterpoise correction. ωB97M-V is the main method, and each molecule has the spin that is lowest in it. Open shells are unrestricted, and so is a singlet saddle, pair's complex or molecule with a partly filled d shell, where ωB97X-D3(BJ) finds that lower. Those states were tested for stability only in that functional, from which the others start. The d⁰ molecules of Cr, Ru and Os were tested too, unless a doubt says otherwise, but are taken as open shells only where all four functionals prefer that by 8 kJ/mol or more, since exact exchange favours it. Other singlet molecules are restricted and untested. r²SCAN has no exact exchange, and usually puts barriers too low. Spin–orbit coupling is left out, but for the levels of free O, OH and halogen atoms, which are from separate first-order PBE0 runs in our DFT code.", "thermal_terms": "Ideal gases at 1 bar, of rigid rotors with unscaled harmonic vibrations, each in one conformer. The entropy of modes under about 100 cm⁻¹ is damped by Grimme's formula. All the methods share these terms.", "rates": "Transition-state theory from the free reactants over each saddle, with Eckart's tunnelling. That is in series with their meeting, as hard spheres 5 Å across, and with the products' parting, by detailed balance with such a meeting (or for a single product, with its falling apart at kT/h). They're forward rates, in the limit of high pressure, with any complex in a steady state. An error of 10 kJ/mol changes one eightfold at 300 °C. The shared entropies' error can be tenfold too, and isn't in the spread."}, "known_errors": ["Against measurements on small molecules, ωB97M-V missed three of our five marks. Its reaction enthalpies are off by 7 kJ/mol on average (8%) in 27 cases with no transition metal, which passed, and by 20 (24%) in 14 with one, which missed. Its 16 rates of abstraction are off threefold on average, which passed. Its 12 other rates are off twentyfold, and their changes between like cases by 106%, which missed. The worst are its only two of transition metals: Ti(NMe2)4 with NH3 is ten million times too slow, for no known reason, and Fe(CO)4 with H2, which changes spin, 20,000 times too fast. Its 20 activation energies are off by 7 kJ/mol (42%), which missed. In that order CCSD(T), which lacks that Ti case, is off by 6%, 16%, elevenfold, eightfold and 21%. Four more cases have no calculated rate. Nearly all the rates are of silanes and germanes, and none is of Mo, W, Ru, Rh or Ir, nor of an exchange between centres, a silylation, an addition to an oxo or a transfer of O.", "In 47 random cases with a rate, most of them small, a separate search from other random starts gave one over ten times higher in 1 (2%), by 300,000 times, and over ten times lower in 2.", "DFT refines only the potential's lowest saddle for a stage, unless that fails. "], "molecules": {"Ir(MeCp)(chd)": {"spin": "singlet", "reacting_bonds": ["C–H 1.11 Å, order 0.93"], "charges_e": ["Ir +0.15", "C -0.08"], "dipole_D": 1.13, "symmetry_number": 1}, "CH3": {"spin": "doublet", "dipole_D": 0.0, "symmetry_number": 6}, "Ir(cyclo[CH2CHCHCHCHCH])(MeCp)": {"spin": "doublet", "charges_e": ["Ir +0.15"], "dipole_D": 1.34, "symmetry_number": 1}, "CH4": {"spin": "singlet", "reacting_bonds": ["C–H 1.10 Å, order 1.00"], "dipole_D": 0.0, "symmetry_number": 12}}, "reaction_enthalpy_at_298_K_kJ_mol": {"ωB97M-V": -62.5, "PW6B95-D3(BJ)": -73.3, "PBE0-D3(BJ)": -65.4, "r²SCAN-D4": -67.5, "range": "10.8 kJ/mol, 16% of their mean size", "signs": "agree"}, "of_which_zero_point_kJ_mol": 1.7, "reaction_entropy_at_298_K_J_mol_K": 0.2, "ωB97M-V_reaction_free_energy_at_1_bar_kJ_mol": {"100 °C": -62.6, "200 °C": -62.7, "300 °C": -62.8, "400 °C": -62.8}, "paths": [{"whole_spin": "doublet", "tries": 208, "path": "The lowest found. A lower one may exist.", "stages": [{"saddle_between": "the reactants' complex and the products' complex, by descents on the potential, whose saddle is like this one", "imaginary_mode_cm-1": "1620i", "enthalpy_over_the_free_reactants_at_298_K_kJ_mol": {"ωB97M-V": 34.9, "PW6B95-D3(BJ)": 24.1, "PBE0-D3(BJ)": 19.5, "r²SCAN-D4": 19.2, "range": "15.7 kJ/mol, 64% of their mean size", "signs": "agree"}, "of_which_zero_point_kJ_mol": -3.5, "entropy_at_298_K_J_mol_K": -141.2, "parting": ["C–H 1.28 Å, order 0.55"], "forming": ["C–H 1.42 Å, order 0.49"], "charge_on_the_first_reactants_atoms_e": 0.04, "spin_on_them": 0.47, "structure_Å": "Ir 0.00 0.00 0.00; C -1.19 0.96 -2.93; H -1.55 1.92 -2.53; H -2.01 0.23 -2.87; H -0.93 1.10 -3.99; C 0.00 0.48 -2.15; C 0.39 -0.89 -1.96; H -0.12 -1.76 -2.36; C 1.61 -0.89 -1.19; H 2.16 -1.77 -0.88; C 2.00 0.47 -0.95; H 2.88 0.79 -0.41; C 1.00 1.31 -1.54; H 1.00 2.40 -1.53; C -1.01 1.00 1.56; H -0.90 2.07 1.73; C -0.09 0.04 2.10; H 0.76 0.33 2.72; C -0.35 -1.31 1.63; H 0.44 -2.04 1.86; C -1.77 -1.86 1.68; H -2.06 -2.08 2.72; H -1.80 -2.82 1.14; C -2.71 -0.85 1.04; H -3.12 -1.35 -0.07; H -3.65 -0.67 1.58; C -1.98 0.41 0.65; H -2.56 1.12 0.06; C -3.47 -1.94 -1.31; H -2.50 -2.22 -1.73; H -4.11 -2.79 -1.06; H -3.98 -1.14 -1.86"}], "lowest_complexes_found": [{"what": "the reactants' complex", "enthalpy_over_the_free_reactants_at_298_K_kJ_mol": {"ωB97M-V": -5.0, "PW6B95-D3(BJ)": -5.3, "PBE0-D3(BJ)": -5.3, "r²SCAN-D4": -3.9, "range": "1.4 kJ/mol, of values near zero", "signs": "agree"}, "entropy_at_298_K_J_mol_K": -98.9, "parting": ["C–H 1.10 Å, order 0.94"], "forming": ["C–H 3.05 Å, order 0.00"], "charge_on_the_first_reactants_atoms_e": 0.0, "spin_on_them": 0.02}]}], "rates": {"°C": [100, 200, 300, 400], "log10_rate_constant_cm3_per_molecule_and_s": {"ωB97M-V": [-17.9, -17.1, -16.5, -16.0], "PW6B95-D3(BJ)": [-16.5, -15.9, -15.5, -15.1], "PBE0-D3(BJ)": [-15.9, -15.4, -15.1, -14.8], "r²SCAN-D4": [-15.9, -15.4, -15.1, -14.8], "range": [2.0, 1.7, 1.4, 1.2]}, "ωB97M-V_log10_chance_per_collision": [-8.7, -7.9, -7.3, -6.9], "ωB97M-V_limited_at_300_°C_by": "a saddle", "ωB97M-V_tunnelling_factor_at_the_highest_saddle": [6.4, 3.0, 2.1, 1.7]}, "run_times": ["search over shapes, conformers and spins, with the learned potential OrbMol-v2, 2 runs (27 to 28 atoms): 219 to 221 s each on 16 vCPUs (AMD EPYC).", "ωB97X-D3(BJ) relaxations and vibrations, and single points in four functionals, in PySCF, 2 runs (27 to 28 atoms): 4,936 to 8,792 s each on 8 vCPUs (Intel Xeon).", "search over shapes, conformers and spins, with the learned potential OrbMol-v2, 2 runs (4 to 5 atoms): 9 to 13 s each on 4 vCPUs (AMD EPYC, Intel Xeon).", "ωB97X-D3(BJ) relaxations and vibrations, and single points in four functionals, in PySCF, 2 runs (4 to 5 atoms): 15 to 17 s each on 4 vCPUs (AMD EPYC).", "search for a reaction's path, with the learned potential OrbMol-v2, 2 runs (32 atoms): 847 to 1,043 s each on 16 vCPUs (Intel Xeon).", "ωB97X-D3(BJ) saddle search and vibrations, and single points in four functionals, in PySCF (32 atoms): 5,853 s on 16 vCPUs (Intel Xeon).", "ωB97X-D3(BJ) relaxation of a complex, its vibrations, and single points in four functionals, in PySCF (32 atoms): 6,121 s on 16 vCPUs (AMD EPYC)."]}